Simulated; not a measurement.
{"title": "Ordered monolayers of R–SO₃H (R = octadecyl) on bare RuO₂(110)", "method": "Plane-wave PAW DFT in VASP 6.6.1, at 0 K with no vibrations. rev-vdW-DF2 relaxed the structures, and r²SCAN+rVV10, optB88-vdW and BEEF-vdW are single points on those. The three vdW-DFs use VASP's recommended PAW datasets at 500 eV, and r²SCAN+rVV10 harder ones at 600 eV. The single points have real-space projectors, a dipole correction and on a metal a finer mesh of k-points than the relaxations. Smearing is Gaussian, of 0.15 eV on a metal and otherwise 0.03, and energies are extrapolated to none. At each density, rigid molecules with extended chains were packed from random starts, the learned potential PET-MAD-S with D3 relaxed and varied the best of those, and DFT relaxed the lowest few. The free molecule is the lowest of up to four conformers, with its chain extended. A second search on the potential began from the lowest arrangements of the heads and their protons that it had found with ethyl tails.", "known_errors": "This kind of calculation missed our marks against measured monolayers, each of which was compared at its measured density, or else at the one with the lowest energy per molecule. For 33 layers the change of work function was off by 0.5 to 0.6 eV (69 to 87%, by the functional), mostly too negative, which is about as poor as guessing one value. Only 8 of those were measured from a clean face, and there rev-vdW-DF2 was off by 0.4 eV (56%). The tilts of 22 were off by 23° (109%), mostly too large. The thicknesses of 13 were off by 18%, and the densities of 18 by 19%, both mostly too small. The energies are unchecked. A second, harder search of 55 random layers found a packing over 0.1 eV lower for 3 of them, by up to 0.3 eV (16%). It moved their changes of work function, which depend strongly on the packing, by about 0.14 eV (12%) on average, and by up to 1.6 eV. Finer k-points moved 16 layers' energies by at most 0.02 eV (0.3% on average). The layer is a perfect crystal with at most three molecules in its cell, on a flat face. So small a cell can space the heads unevenly, which overstates a layer's crowding. A real layer has disordered chains, domains and pinholes, and may rebuild the face, as thiolates do on Cu, Ag and Au by binding adatoms. The search started from the stated form of the head, with acidic protons free to move, so another form may be lower. No barrier to forming the layer, or to its falling apart, was calculated. The energies leave out the entropy that a gas loses on binding, and any solvent, so they don't by themselves say which density forms. ", "face": {"name": "bare RuO₂(110)", "made": "The slab was cut from the bulk crystal, with 3 trilayers. The lowest is held at the bulk's places. It keeps the lattice constants of r²SCAN+rVV10, and was relaxed again in each layer's own cell.", "caveat": "This slab's lowest state is magnetic in r²SCAN+rVV10, and more weakly so in RPBE, which wasn't checked against a measurement. The values here are with no spin."}, "molecule": {"formula": "C₁₈H₃₈O₃S", "smiles": "OS(=O)(=O)CCCCCCCCCCCCCCCCCC", "R": "octadecyl"}, "equation": "R–SO₃H → RSO₃* + H*", "notation": "* marks what is on the face, and a negative energy is downhill from the clean face and the gas. The H* is on one of the face's anions. A tilt is from the face's normal, and the thickness runs from the clean face's highest atom to each molecule's highest, both other than H, and is averaged over the cell's molecules. The change of work function is that of the vacuum level over the face, against that under the slab.", "layers": [{"molecules_per_nm²": 5.1, "area_per_molecule_Å²": 19.6, "molecules_in_the_cell": 2, "k_points": "7×7", "energy_of_the_equation_per_molecule_eV": {"rev-vdW-DF2": -3.31, "r²SCAN+rVV10": -3.48, "optB88-vdW": -4.08, "BEEF-vdW": -2.57}, "energy_per_area_in_rev-vdW-DF2_eV_per_nm²": -16.9, "change_of_work_function_eV": {"rev-vdW-DF2": 0.35, "r²SCAN+rVV10": 0.54, "optB88-vdW": 0.36, "BEEF-vdW": 0.43}, "work_function_of_the_clean_slab_eV": {"rev-vdW-DF2": 5.68, "r²SCAN+rVV10": 5.61, "optB88-vdW": 5.75, "BEEF-vdW": 5.78}, "tilt_of_each_tail_degrees": [25, 25], "thickness_Å": 23.4, "gauche_bonds_within_the_cell's_tails": 0, "each_molecule's_bonds_to_the_face_Å": ["none", "O–Ru 2.08, O–Ru 2.08"], "packings_relaxed_with_the_potential": 479, "DFT's_other_packings_above_it_eV_per_molecule": [0.01, 0.06], "doubts": ["Some of these results are doubtful; see the notes after them."], "notes_on_the_results": {"doubts": ["The layer's relaxation hadn't ended, at a largest force of 0.06 eV/Å.", "Not every molecule has a bond to the face, going by distances.", "A run with spin in rev-vdW-DF2, on the relaxations' k-points, kept 0.9 μB a cell, which the values leave out."]}}, {"molecules_per_nm²": 3.4, "area_per_molecule_Å²": 29.4, "molecules_in_the_cell": 2, "k_points": "5×7", "energy_of_the_equation_per_molecule_eV": {"rev-vdW-DF2": -3.99, "r²SCAN+rVV10": -4.27, "optB88-vdW": -4.76, "BEEF-vdW": -3.2}, "energy_per_area_in_rev-vdW-DF2_eV_per_nm²": -13.6, "change_of_work_function_eV": {"rev-vdW-DF2": -0.21, "r²SCAN+rVV10": -0.06, "optB88-vdW": -0.18, "BEEF-vdW": -0.07}, "work_function_of_the_clean_slab_eV": {"rev-vdW-DF2": 5.68, "r²SCAN+rVV10": 5.61, "optB88-vdW": 5.75, "BEEF-vdW": 5.79}, "tilt_of_each_tail_degrees": [54, 54], "thickness_Å": 15.7, "gauche_bonds_within_the_cell's_tails": 0, "each_molecule's_bonds_to_the_face_Å": ["O–Ru 2.09, O–Ru 2.14", "O–Ru 2.02"], "packings_relaxed_with_the_potential": 480, "DFT's_other_packings_above_it_eV_per_molecule": [0.01, 0.02], "doubts": ["Some of these results are doubtful; see the notes after them."], "notes_on_the_results": {"doubts": ["A run with spin in rev-vdW-DF2, on the relaxations' k-points, kept 0.8 μB a cell, which the values leave out."]}}, {"molecules_per_nm²": 2.55, "area_per_molecule_Å²": 39.2, "molecules_in_the_cell": 1, "k_points": "7×7", "energy_of_the_equation_per_molecule_eV": {"rev-vdW-DF2": -4.46, "r²SCAN+rVV10": -4.79, "optB88-vdW": -5.2, "BEEF-vdW": -3.64}, "energy_per_area_in_rev-vdW-DF2_eV_per_nm²": -11.4, "change_of_work_function_eV": {"rev-vdW-DF2": -1.1, "r²SCAN+rVV10": -0.99, "optB88-vdW": -1.09, "BEEF-vdW": -0.98}, "work_function_of_the_clean_slab_eV": {"rev-vdW-DF2": 5.67, "r²SCAN+rVV10": 5.6, "optB88-vdW": 5.75, "BEEF-vdW": 5.78}, "tilt_of_each_tail_degrees": [63], "thickness_Å": 12.1, "gauche_bonds_within_the_cell's_tails": 0, "each_molecule's_bonds_to_the_face_Å": ["O–Ru 2.10, O–Ru 2.18"], "packings_relaxed_with_the_potential": 239, "DFT's_other_packings_above_it_eV_per_molecule": [0.03, 0.08], "doubts": ["Some of these results are doubtful; see the notes after them."], "notes_on_the_results": {"doubts": ["A run with spin in rev-vdW-DF2, on the relaxations' k-points, kept 1.2 μB a cell, which the values leave out."]}}], "between_the_densities": {"molecules_per_nm²_with_the_lowest_energy_per_molecule": {"rev-vdW-DF2": 2.55, "r²SCAN+rVV10": 2.55, "optB88-vdW": 2.55, "BEEF-vdW": 2.55}, "one_density_is_within_0.05_eV_of_the_lowest_in_every_method": true, "energy_of_each_added_molecule_eV": {"from 2.55 to 3.40 per nm²": {"rev-vdW-DF2": -2.6, "r²SCAN+rVV10": -2.7, "optB88-vdW": -3.5, "BEEF-vdW": -1.9}, "from 3.40 to 5.10 per nm²": {"rev-vdW-DF2": -2.0, "r²SCAN+rVV10": -1.9, "optB88-vdW": -2.7, "BEEF-vdW": -1.3}}, "note": "An added molecule's energy is a small difference between two layers, which magnifies their errors several times."}, "structure_of_one_layer": {"molecules_per_nm²": 3.4, "cell_Å": [[7.709, -5.227, 0.0], [3.544, 5.227, 0.0], [0.0, 0.0, 54.0]], "atoms_Å": ["O 2.57 -1.74 1.00 held", "Ru 4.34 0.87 2.23 held", "Ru 3.85 -2.61 2.23 held", "O 6.32 1.02 2.23 held", "O 4.94 -1.02 2.23 held", "O 2.57 -1.74 3.46 held", "O 4.34 0.86 4.14", "Ru 2.57 -1.75 5.41", "Ru 5.63 -0.01 5.37", "O 4.54 -1.61 5.40", "O 6.71 1.59 5.38", "O 4.37 0.86 6.62", "O 2.56 -1.80 7.34", "Ru 4.28 0.83 8.53", "Ru 3.81 -2.67 8.60", "O 6.26 0.96 8.66", "O 4.92 -1.06 8.60", "O 2.55 -1.74 9.91", "O 5.14 -3.48 1.00 held", "Ru 6.91 -0.87 2.23 held", "Ru 6.42 -4.36 2.23 held", "O 8.89 -0.73 2.23 held", "O 7.51 -2.76 2.23 held", "O 5.14 -3.48 3.46 held", "O 6.91 -0.88 4.14", "Ru 5.13 -3.49 5.41", "Ru 8.19 -1.74 5.37", "O 7.10 -3.35 5.41", "O 9.27 -0.14 5.38", "O 6.90 -0.87 6.62", "O 5.10 -3.52 7.35", "Ru 6.90 -0.91 8.55", "Ru 6.42 -4.40 8.61", "O 8.87 -0.78 8.57", "O 7.51 -2.79 8.52", "O 5.12 -3.51 9.88", "O 0.00 -0.00 1.00 held", "Ru 1.77 2.61 2.23 held", "Ru 1.28 -0.87 2.23 held", "O 3.75 2.76 2.23 held", "O 2.37 0.73 2.23 held", "O 0.00 -0.00 3.46 held", "O 9.48 -2.62 4.14", "Ru 7.70 -5.23 5.40", "Ru 3.06 1.74 5.37", "O 1.97 0.13 5.41", "O 4.14 3.34 5.38", "O 9.47 -2.61 6.60", "O 7.66 -5.27 7.35", "Ru 9.48 -2.66 8.51", "Ru 1.24 -0.90 8.58", "O 3.74 2.71 8.56", "O 2.32 0.68 8.42", "O 7.71 -5.25 9.70", "O 3.73 0.71 10.60", "S 2.84 1.61 11.44", "O 1.91 2.45 10.59", "O 2.10 0.83 12.41", "C 3.94 2.77 12.26", "C 4.45 2.29 13.62", "C 5.77 3.00 13.94", "C 6.41 2.55 15.26", "C 7.77 3.23 15.47", "C 8.44 2.90 16.81", "C 9.79 3.59 16.99", "C 10.46 3.32 18.34", "C 11.81 4.01 18.49", "C 12.49 3.74 19.83", "C 13.85 4.44 19.98", "C 14.53 4.17 21.32", "C 15.88 4.88 21.46", "C 16.57 4.61 22.80", "C 17.92 5.32 22.94", "C 18.62 5.08 24.28", "C 19.97 5.78 24.38", "C 20.67 5.56 25.72", "H 3.38 3.72 12.31", "H 4.76 2.90 11.54", "H 4.61 1.20 13.60", "H 3.69 2.49 14.40", "H 5.61 4.09 13.96", "H 6.48 2.81 13.12", "H 5.74 2.78 16.11", "H 6.55 1.45 15.25", "H 8.44 2.96 14.64", "H 7.64 4.33 15.40", "H 7.77 3.18 17.64", "H 8.58 1.80 16.89", "H 9.66 4.69 16.86", "H 10.48 3.28 16.18", "H 10.60 2.22 18.46", "H 9.79 3.64 19.15", "H 11.68 5.11 18.36", "H 12.49 3.69 17.67", "H 11.83 4.07 20.66", "H 12.63 2.65 19.96", "H 13.71 5.53 19.85", "H 14.52 4.12 19.16", "H 13.86 4.49 22.14", "H 14.67 3.08 21.45", "H 15.74 5.97 21.34", "H 16.55 4.56 20.64", "H 15.91 4.92 23.63", "H 16.72 3.52 22.92", "H 17.77 6.41 22.80", "H 18.59 5.00 22.12", "H 18.75 3.99 24.43", "H 17.96 5.42 25.10", "H 20.62 5.42 23.56", "H 19.83 6.86 24.21", "H 20.84 4.49 25.91", "H 20.07 5.96 26.55", "H 21.66 6.06 25.74", "O 6.10 0.62 11.89", "S 6.38 -0.79 11.79", "O 5.23 -1.72 11.87", "O 7.19 -1.11 10.54", "C 7.51 -1.21 13.10", "C 8.64 -0.20 13.24", "C 9.41 -0.45 14.54", "C 10.64 0.42 14.72", "C 11.37 0.14 16.03", "C 12.68 0.90 16.20", "C 13.38 0.58 17.52", "C 14.73 1.28 17.69", "C 15.39 0.97 19.04", "C 16.76 1.64 19.21", "C 17.41 1.36 20.56", "C 18.77 2.03 20.74", "C 19.42 1.75 22.09", "C 20.77 2.44 22.27", "C 21.43 2.15 23.62", "C 22.77 2.87 23.81", "C 23.44 2.57 25.15", "C 24.77 3.31 25.32", "H 7.86 -2.24 12.91", "H 6.87 -1.22 14.00", "H 8.23 0.82 13.24", "H 9.32 -0.28 12.37", "H 9.70 -1.52 14.60", "H 8.72 -0.29 15.40", "H 11.33 0.28 13.87", "H 10.34 1.49 14.69", "H 10.70 0.36 16.88", "H 11.58 -0.95 16.09", "H 13.36 0.67 15.35", "H 12.49 1.99 16.14", "H 13.52 -0.51 17.60", "H 12.71 0.86 18.36", "H 14.59 2.37 17.59", "H 15.40 0.98 16.87", "H 15.51 -0.12 19.15", "H 14.72 1.29 19.86", "H 17.43 1.31 18.40", "H 16.65 2.74 19.08", "H 17.52 0.27 20.69", "H 16.73 1.69 21.37", "H 19.45 1.71 19.93", "H 18.65 3.13 20.61", "H 19.54 0.66 22.22", "H 18.74 2.08 22.90", "H 21.46 2.12 21.46", "H 20.65 3.53 22.14", "H 21.58 1.06 23.73", "H 20.74 2.45 24.43", "H 22.61 3.96 23.72", "H 23.45 2.59 22.98", "H 22.76 2.84 25.97", "H 23.60 1.48 25.23", "H 24.62 4.40 25.29", "H 25.47 3.05 24.51", "H 25.26 3.06 26.28", "H 3.01 -1.09 10.51", "H 5.30 -2.98 10.72"]}, "run_times": ["rev-vdW-DF2 relaxation of a molecule in VASP, with the learned potential PET-MAD-S choosing the steps, 3 runs (60 atoms): 833 to 1,070 s each on 32 vCPUs (AMD EPYC).", "single points of a molecule in VASP, in rev-vdW-DF2, optB88-vdW, BEEF-vdW (60 atoms): 626 s on 32 vCPUs (AMD EPYC).", "single points of a molecule in VASP, in r²SCAN+rVV10 (60 atoms): 760 s on 32 vCPUs (AMD EPYC).", "search over packings with the learned potential PET-MAD-S and D3, 12 runs (60 to 174 atoms): 491 to 2,586 s each on 32 vCPUs (AMD EPYC, Intel Xeon).", "rev-vdW-DF2 relaxation in VASP, with the learned potential PET-MAD-S choosing the steps, 13 runs (54 to 174 atoms): 2,766 to 32,908 s each on 32 vCPUs (AMD EPYC, Intel Xeon).", "rev-vdW-DF2 relaxation in VASP, with the learned potential PET-MAD-S choosing the steps, 4 runs (36 atoms): 2,344 to 5,877 s each on 16 vCPUs (AMD EPYC, Intel Xeon).", "single points in VASP, in rev-vdW-DF2, optB88-vdW, BEEF-vdW, 7 runs (54 to 174 atoms): 5,363 to 14,793 s each on 32 vCPUs (AMD EPYC, Intel Xeon).", "single points in VASP, in r²SCAN+rVV10, 5 runs (36 to 156 atoms): 4,256 to 16,633 s each on 32 vCPUs (AMD EPYC, Intel Xeon).", "single points in VASP, in rev-vdW-DF2, with spin, 3 runs (96 to 174 atoms): 2,886 to 7,250 s each on 32 vCPUs (AMD EPYC, Intel Xeon).", "single points in VASP, in rev-vdW-DF2, optB88-vdW, BEEF-vdW, 2 runs (36 atoms): 5,122 to 5,223 s each on 16 vCPUs (AMD EPYC, Intel Xeon).", "single points in VASP, with no result as it ran out of memory: 7,804 s on 32 vCPUs (AMD EPYC).", "single points in VASP, in r²SCAN+rVV10 (174 atoms): 10,788 s on 60 vCPUs (AMD EPYC).", "search over packings with the learned potential PET-MAD-S and D3, 6 runs (48 to 96 atoms): 192 to 589 s each on 16 vCPUs (AMD EPYC, Intel Xeon)."]}